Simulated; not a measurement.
{"material": "P6₃/mmc AuSn(10-11) on P4/nmm SrHBr(001)", "family": "metals on semiconductors and insulators", "design": {"substrate": "SrHBr", "film": "AuSn", "fit": 1}, "method": "One abrupt interface between two stoichiometric slabs in vacuum, at 0 K, with the film strained to the substrate. Each crystal was relaxed beforehand in r²SCAN+rVV10 in VASP. The learned potential PET-MAD ranked its faces and endings, and with D3 chose the arrangement, and but for a ferromagnet set the film's thinning and inner displacements and each slab's far face, which DFT holds as they are. r²SCAN+rVV10 in our DFT code (PAW, 480 eV, dipole correction) relaxed up to 6 Å on each side of the interface, and the same atoms of each slab alone, for up to three pairs of endings. The values are those of the pair with the highest work of separation less what its two cuts cost in the potential. Band edges are those of the unstrained bulk crystals in HSE06, plus any spin–orbit shift from r²SCAN in VASP, lined up by the atoms' potentials in each slab's middle, and followed to the interface along any field there.", "check_against_measurements": {"summary": "The barriers were compared with published measurements on 249 pairs, whatever face was measured and with a pair's two barriers related by its measured gap, and were 0.45 eV off for electrons and 0.53 for holes (root mean square), with the largest misses on wide gaps. Their differences between two substrates under one metal beat predicting none, though for electrons only narrowly without the gaps of over 5 eV, but those between two metals on one substrate didn't: they were 0.44 eV off against 0.38, though 70% of those measured at 0.2 eV or more had the right sign. The works were compared with those of 62 pairs, mostly from liquid drops on ceramics or glass and then raised by 28% (the median by which the solid metals' calculated surface energies exceed their liquids' measured surface tensions), and were 0.76 J/m² too high on average, most of all on nitrides, SiC and diamond, and their differences were worse than predicting none (1.04 against 0.54 J/m²). The dipole is unchecked. Where two metals' barriers were calculated to differ by 0.65 eV or more, the measured difference was typically a third of that, so a ranking of metals is the calculation's, and may not hold in real contacts. The 25 electron barriers that were calculated at 0.6 eV or less, with 1.5 eV or more for holes, were 0.5 eV too low on average. About a fifth of the library was added after this comparison: most of its magnets, ordered alloys and semimetals, every crystal of over 24 atoms, and those with Pr, Nd or a noble gas. Eleven electron barriers with those metals, seven of them Cr's, were then 0.77 eV off, or 0.43 without Cr on BN, which was 2.2 eV too low. Three more were stopped unfinished.", "properties": {"electron barrier": {"bar": "missed, with an error in a change of substrate of 0.63 eV, against a bar of 0.40 and 1.31 for predicting no change", "least_change_taken_as_resolved": "0.65 eV"}, "hole barrier": {"bar": "missed, with an error in a change of substrate of 0.80 eV, against a bar of 0.40 and 1.71 for predicting no change", "least_change_taken_as_resolved": "0.8 eV"}}, "failed": {"a barrier's change between two metals on one substrate": "an error of 0.44 eV, against a bar of 0.40 and 0.38 for predicting no change", "work of separation": "an error in a change of 1.04 J/m², against a bar of 0.45 and 0.54 for predicting no change"}}, "known_limit": "Against measurements of liquid metals on crystals with a gap, this method's works of separation did worse than predicting no change. They are those of ideal, clean faces, and can be many times the measured ones, above all on diamond, SiC and nitrides. Where a line on other endings gives only their values, their warnings weren't printed. Such an ending may have a field, charge in its bands, next to no gap or rearranged atoms, as about half of those in a test of junctions did.", "warnings": ["Nothing tests whether the two crystals would react, or whether this interface could be grown. Other faces, endings or oxygen contents can give very different values."], "substrate": {"formula": "SrHBr", "space_group": "P4/nmm", "lattice_lengths_A": [4.213, 4.213, 7.243], "face": "(001)", "cells_in_the_ending": 1, "outer_planes_before_relaxing": "Br, Sr at 1.2 Å, H₂ at 2.5 Å", "hse06_gap_eV": 4.78, "spin_orbit_coupling_included": true, "bare_ionisation_energy_eV": 6.97, "bare_electron_affinity_eV": 2.19}, "film": {"formula": "AuSn", "space_group": "P6_3/mmc", "lattice_lengths_A": [4.334, 4.334, 5.586], "face": "(10-11)", "cells_in_the_ending": 1, "outer_planes_before_relaxing": "Au, AuSn at 1.4 Å, Sn at 1.8 Å", "bare_work_function_eV": 4.61}, "fit": "3 cells of AuSn(10-11) on 5 of SrHBr(001), with [01-1-1] along [120], in 88.8 Å² and 138 atoms; the film is strained by +2.5% and −1.0% in the plane and −0.8% along its normal", "values": {"electron_barrier_eV": 2.35, "hole_barrier_eV": 2.42, "work_of_separation_J_per_m2": 0.35, "shortest_distance_across_A": 3.13, "interface_dipole_eV": 0.07}, "standard_errors": {}, "definitions": {"electron_barrier_eV": "The substrate's conduction edge less the Fermi level.", "hole_barrier_eV": "The Fermi level less the substrate's valence edge.", "work_of_separation_J_per_m2": "The energy to part the interface into two relaxed slabs, with the film still strained.", "shortest_distance_across_A": "The shortest distance between an atom of the substrate and one of the film.", "interface_dipole_eV": "How far joining raises the film's levels against the substrate's, from where a common vacuum level puts them."}, "search": ["the learned potential PET-MAD, with D3's dispersion, relaxed 32 placings of 2 pairs of endings, and has a work of separation of 0.34 J/m² for this one", "SrHBr ends, before relaxing and in one cell of its face, in Br, Sr at 1.2 Å, H₂ at 2.5 Å", "AuSn ends, before relaxing and in one cell of its face, in Au, AuSn at 1.4 Å, Sn at 1.8 Å"], "other_endings": ["in the same DFT with AuSn ending in AuSn, Sn at 0.5 Å, Au at 1.8 Å, which ranks 0.05 J/m² behind: electron barrier 2.16 eV, hole barrier 2.61 eV, dipole +0.03 eV and work of separation 0.30 J/m²"], "bonding": "shortest distance across 3.13 Å (Au–Br, the film's atom first); contacts within 1.17 times their covalent radii and 0.7 Å of both atoms' shortest: Au–Sr 2.3 per nm² at 3.68–3.74 Å", "structure": {"cell_A": [[4.213, 8.426, 0.0], [-8.426, 4.213, 0.0], [0.0, 0.0, 46.08]], "symbols": "Br Sr H H Sr Br Br Sr H H Sr Br Br Sr H H Sr Br Br Sr H H Sr Br Br Sr H H Sr Br Br Sr H H Sr Br Br Sr H H Sr Br Br Sr H H Sr Br Br Sr H H Sr Br Br Sr H H Sr Br Br Sr H H Sr Br Br Sr H H Sr Br Br Sr H H Sr Br Br Sr H H Sr Br Br Sr H H Sr Br Sn Au Sn Au Sn Au Sn Au Sn Au Sn Au Sn Au Sn Au Sn Au Sn Au Sn Au Sn Au Sn Au Sn Au Sn Au Sn Au Sn Au Sn Au Sn Au Sn Au Sn Au Sn Au Sn Au Sn Au", "substrate_atoms": 90, "positions_from_the_learned_potential_A": [[-2.11, 4.22, 6.76], [-4.21, 6.32, 8.04], [-4.21, 4.22, 9.38], [-2.11, 6.32, 9.38], [-2.11, 4.22, 10.73], [-4.21, 6.32, 11.9], [-2.11, 4.21, 14.1], [-4.21, 6.32, 15.26], [-4.21, 4.21, 16.62], [-2.11, 6.32, 16.62], [-2.11, 4.21, 17.98], [-4.21, 6.32, 19.15], [-2.11, 4.21, 21.34], [-4.22, 6.32, 22.52], [-4.22, 4.21, 23.85], [-2.11, 6.32, 23.84], [-2.12, 4.21, 25.19], [-4.2, 6.33, 26.29], [-2.11, 8.43, 6.76], [-4.21, 10.53, 8.04], [-4.21, 8.43, 9.38], [-2.11, 10.53, 9.38], [-2.11, 8.43, 10.73], [-4.21, 10.53, 11.9], [-2.11, 8.43, 14.1], [-4.21, 10.53, 15.26], [-4.21, 8.43, 16.62], [-2.11, 10.53, 16.62], [-2.11, 8.43, 17.98], [-4.21, 10.53, 19.15], [-2.11, 8.43, 21.34], [-4.22, 10.54, 22.53], [-4.22, 8.43, 23.84], [-2.11, 10.53, 23.84], [-2.11, 8.42, 25.17], [-4.17, 10.56, 26.33], [-6.32, 4.22, 6.76], [0.0, 2.11, 8.04], [-8.42, 4.22, 9.38], [-6.32, 6.32, 9.38], [-6.33, 4.22, 10.73], [-0.0, 2.11, 11.9], [-6.32, 4.21, 14.1], [-0.0, 2.11, 15.26], [0.0, 0.0, 16.62], [-6.32, 6.32, 16.62], [-6.32, 4.21, 17.98], [-0.0, 2.11, 19.15], [-6.32, 4.21, 21.34], [-0.01, 2.11, 22.53], [-0.0, 0.01, 23.85], [-6.33, 6.33, 23.85], [-6.33, 4.23, 25.19], [-0.01, 2.11, 26.35], [2.11, 4.22, 6.76], [0.0, 6.32, 8.04], [0.0, 4.22, 9.38], [2.1, 6.32, 9.38], [2.1, 4.22, 10.73], [0.0, 6.32, 11.9], [-6.32, 8.43, 14.1], [0.0, 6.32, 15.26], [-0.0, 4.21, 16.62], [2.11, 6.32, 16.62], [-6.32, 8.43, 17.98], [0.0, 6.32, 19.15], [-6.32, 8.43, 21.34], [0.01, 6.32, 22.53], [0.0, 4.21, 23.85], [2.11, 6.32, 23.86], [-6.31, 8.43, 25.22], [-0.03, 6.29, 26.32], [2.11, 8.43, 6.76], [-4.21, 2.11, 8.04], [0.0, 8.43, 9.38], [-2.11, 2.11, 9.38], [2.1, 8.43, 10.73], [-4.21, 2.11, 11.9], [2.11, 8.43, 14.1], [-4.21, 2.11, 15.26], [-0.0, 8.43, 16.62], [-2.11, 2.11, 16.62], [2.11, 8.43, 17.98], [-4.21, 2.11, 19.15], [2.11, 8.43, 21.34], [-0.0, 10.53, 22.53], [0.01, 8.42, 23.86], [-2.11, 2.1, 23.86], [2.12, 8.42, 25.24], [-0.03, 10.52, 26.28], [0.04, 5.55, 39.32], [-1.01, 2.85, 39.03], [-3.2, 4.45, 38.99], [1.45, 3.69, 37.66], [-0.9, 2.91, 36.23], [-3.32, 4.44, 36.07], [-0.13, 10.18, 35.93], [-1.08, 5.2, 34.52], [-3.44, 4.41, 33.17], [1.16, 5.94, 33.03], [0.16, 3.26, 32.82], [-2.23, 2.47, 31.47], [0.9, 5.91, 30.21], [-0.05, 3.22, 29.94], [-2.31, 4.81, 29.67], [-6.1, 8.24, 28.83], [-1.36, 9.77, 39.32], [-2.42, 7.06, 39.03], [-4.6, 8.67, 38.99], [0.05, 7.9, 37.66], [-2.31, 7.13, 36.23], [-4.72, 8.66, 36.07], [-5.75, 5.97, 35.93], [-2.48, 9.41, 34.52], [-4.85, 8.61, 33.17], [-0.25, 10.16, 33.03], [-1.25, 7.48, 32.81], [-3.63, 6.68, 31.47], [-0.49, 10.09, 30.22], [-1.45, 7.46, 29.88], [-3.72, 9.01, 29.65], [0.94, 8.24, 28.7], [-6.98, 5.55, 39.32], [-3.82, 11.27, 39.03], [2.42, 8.67, 38.99], [-5.57, 3.69, 37.66], [-3.71, 11.34, 36.23], [2.3, 8.66, 36.07], [1.28, 5.97, 35.93], [0.33, 0.98, 34.52], [2.17, 8.61, 33.17], [-5.86, 5.93, 33.02], [-2.66, 11.69, 32.8], [-5.03, 10.89, 31.45], [-6.1, 5.86, 30.2], [-2.85, 11.65, 29.84], [-0.94, 0.57, 29.66], [-4.66, 4.01, 28.76]], "relaxed_positions_A": [[-2.11, 4.22, 6.76], [-4.21, 6.32, 8.04], [-4.21, 4.22, 9.38], [-2.11, 6.32, 9.38], [-2.11, 4.22, 10.73], [-4.21, 6.32, 11.9], [-2.11, 4.21, 14.1], [-4.21, 6.32, 15.26], [-4.21, 4.21, 16.62], [-2.11, 6.32, 16.62], [-2.11, 4.21, 17.98], [-4.21, 6.32, 19.15], [-2.11, 4.21, 21.34], [-4.22, 6.32, 22.5], [-4.21, 4.21, 23.84], [-2.1, 6.32, 23.83], [-2.11, 4.21, 25.18], [-4.2, 6.33, 26.34], [-2.11, 8.43, 6.76], [-4.21, 10.53, 8.04], [-4.21, 8.43, 9.38], [-2.11, 10.53, 9.38], [-2.11, 8.43, 10.73], [-4.21, 10.53, 11.9], [-2.11, 8.43, 14.1], [-4.21, 10.53, 15.26], [-4.21, 8.43, 16.62], [-2.11, 10.53, 16.62], [-2.11, 8.43, 17.98], [-4.21, 10.53, 19.15], [-2.11, 8.43, 21.34], [-4.22, 10.54, 22.51], [-4.22, 8.43, 23.84], [-2.1, 10.54, 23.83], [-2.12, 8.43, 25.16], [-4.18, 10.57, 26.36], [-6.32, 4.22, 6.76], [0.0, 2.11, 8.04], [-8.42, 4.22, 9.38], [-6.32, 6.32, 9.38], [-6.33, 4.22, 10.73], [0.0, 2.11, 11.9], [-6.32, 4.21, 14.1], [0.0, 2.11, 15.26], [0.0, 0.0, 16.62], [-6.32, 6.32, 16.62], [-6.32, 4.21, 17.98], [0.0, 2.11, 19.15], [-6.32, 4.21, 21.34], [-0.0, 2.11, 22.51], [-0.0, 0.01, 23.84], [-6.32, 6.33, 23.84], [-6.33, 4.23, 25.17], [0.0, 2.12, 26.39], [2.11, 4.22, 6.76], [0.0, 6.32, 8.04], [0.0, 4.22, 9.38], [2.1, 6.32, 9.38], [2.1, 4.22, 10.73], [0.0, 6.32, 11.9], [-6.32, 8.43, 14.1], [0.0, 6.32, 15.26], [0.0, 4.21, 16.62], [2.11, 6.32, 16.62], [-6.32, 8.43, 17.98], [0.0, 6.32, 19.15], [-6.32, 8.43, 21.34], [0.01, 6.32, 22.51], [0.0, 4.22, 23.85], [2.11, 6.32, 23.86], [-6.31, 8.44, 25.22], [-0.03, 6.31, 26.36], [2.11, 8.43, 6.76], [-4.21, 2.11, 8.04], [0.0, 8.43, 9.38], [-2.11, 2.11, 9.38], [2.1, 8.43, 10.73], [-4.21, 2.11, 11.9], [2.11, 8.43, 14.1], [-4.21, 2.11, 15.26], [0.0, 8.43, 16.62], [-2.11, 2.11, 16.62], [2.11, 8.43, 17.98], [-4.21, 2.11, 19.15], [2.11, 8.43, 21.34], [0.0, 10.53, 22.5], [0.01, 8.43, 23.85], [-2.11, 2.1, 23.85], [2.12, 8.43, 25.23], [-0.03, 10.54, 26.36], [0.05, 5.56, 39.38], [-1.0, 2.86, 39.09], [-3.19, 4.47, 39.05], [1.47, 3.7, 37.72], [-0.89, 2.92, 36.29], [-3.3, 4.46, 36.13], [-0.12, 10.19, 35.99], [-1.06, 5.21, 34.58], [-3.42, 4.4, 33.17], [1.15, 5.92, 33.03], [0.12, 3.25, 32.88], [-2.25, 2.44, 31.46], [0.92, 5.89, 30.2], [-0.04, 3.21, 29.99], [-2.29, 4.8, 29.66], [-6.09, 8.22, 28.89], [-1.35, 9.78, 39.38], [-2.4, 7.07, 39.09], [-4.59, 8.68, 39.05], [0.06, 7.91, 37.72], [-2.29, 7.14, 36.29], [-4.71, 8.67, 36.13], [-5.73, 5.98, 35.99], [-2.47, 9.42, 34.58], [-4.84, 8.6, 33.19], [-0.25, 10.15, 33.06], [-1.29, 7.47, 32.86], [-3.66, 6.68, 31.46], [-0.48, 10.05, 30.25], [-1.44, 7.43, 29.97], [-3.69, 8.99, 29.61], [0.95, 8.23, 28.77], [-6.97, 5.56, 39.38], [-3.81, 11.28, 39.09], [2.43, 8.68, 39.05], [-5.56, 3.7, 37.72], [-3.7, 11.35, 36.29], [2.31, 8.67, 36.13], [1.29, 5.98, 35.99], [0.34, 1.0, 34.58], [2.19, 8.6, 33.18], [-5.88, 5.9, 32.99], [-2.71, 11.67, 32.86], [-5.06, 10.87, 31.45], [-6.09, 5.84, 30.17], [-2.85, 11.62, 29.95], [-0.91, 0.56, 29.63], [-4.65, 3.96, 28.85]], "largest_force_eV_per_A": 0.053}, "run_times": ["structure search with the learned potential PET-MAD and D3 (138 atoms): 183 s on 16 vCPUs (AMD EPYC).", "r²SCAN+rVV10 potentials and edges of a bulk crystal in our DFT code (6 atoms): 4 s on 16 vCPUs (AMD EPYC).", "HSE06 band edges of a bulk crystal in our DFT code (6 atoms): 7 s on 16 vCPUs (AMD EPYC).", "r²SCAN+rVV10 relaxation of a slab in our DFT code, 5 runs (48 to 138 atoms): 53 to 261 s each on 16 vCPUs (AMD EPYC, Intel Xeon).", "r²SCAN+rVV10 single point of a slab in our DFT code, 5 runs (48 to 138 atoms): 56 to 522 s each on 16 vCPUs (AMD EPYC, Intel Xeon)."]}